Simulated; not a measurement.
{"material": "Pm-3m Ca₃SnO(110) on Fd-3m ZnAl₂S₄(110)", "family": "junctions of semiconductors and insulators", "design": {"substrate": "ZnAl2S4", "film": "Ca3SnO", "fit": 1}, "method": "One abrupt interface between two stoichiometric slabs in vacuum, at 0 K, with the film strained to the substrate. Indices are on the axes of each space group's standard setting. Each crystal was relaxed beforehand in r²SCAN+rVV10 in VASP. The learned potential PET-MAD ranked its faces and endings, and with D3 chose the arrangement, and but for magnetic metals and some other magnets set the film's thinning and inner displacements and each slab's far face, which DFT holds as they are. r²SCAN+rVV10 in our DFT code (PAW, 480 eV, dipole correction) relaxed up to 6 Å on each side of the interface, and the same atoms of each slab alone, for up to three pairs of endings. The values are those of the pair with the highest work of separation less the cost of its two cuts, which is the potential's less what the bare slabs gain in DFT. Band edges are those of the unstrained bulk crystals in HSE06, plus any spin–orbit shift from r²SCAN in VASP, lined up by the atoms' potentials in each slab's middle, and followed to the interface along any field there.", "check_against_measurements": {"summary": "The valence offsets were compared with published measurements on 103 pairs, whatever face was measured, and the conduction offsets on 40, many of them derived from measured gaps. They were 0.91 and 0.93 eV off (root mean square). Half of the valence offsets were within 0.38 eV, but 19 missed by over 1 eV, and the worst by 3.9 eV. Sorted afterwards, those with a face that is said to be made neutral by a partly filled plane, or with a warning of a field, did no better than predicting no change, and those with a gap of over 6 eV were about 1.2 eV off. The work and the dipole are unchecked. About a fifth of the library was added after this comparison: most of its magnets, ordered alloys and semimetals, every crystal of over 24 atoms, and those with Pr, Nd or a noble gas.", "properties": {"valence offset": {"bar": "missed, with a mean error in a change of 0.92 eV, against a bar of 0.35 and 1.76 for predicting no change", "least_change_taken_as_resolved": "0.95 eV"}, "conduction offset": {"bar": "missed, with a mean error in a change of 0.70 eV, against a bar of 0.35 and 1.42 for predicting no change", "least_change_taken_as_resolved": "0.95 eV"}}}, "known_limit": "Our DFT code often warns that a k-mesh, which is shifted off Γ, lacks the crystal's symmetry. For 107 bulk crystals with that warning, the HSE06 gaps were within 0.1 eV of VASP's. Its effect on the slabs is untested.", "warnings": ["Nothing tests how far the two crystals would react in time, or whether this interface could be grown. Other faces, endings or oxygen contents can give very different values."], "caution": "Some of these results are doubtful; see the notes after them.", "substrate": {"formula": "ZnAl2S4", "space_group": "Fd-3m", "lattice_lengths_A": [9.982, 9.982, 9.982], "face": "(110)", "cells_in_the_ending": 1, "outer_planes_before_relaxing": "AlS₂, Zn₂Al₂S₄ at 1.9 Å (the cut goes through a plane of Al₂S₄, and leaves it partly filled, with AlS₂)", "on_the_relaxed_bare_face": "each element's outermost atom lies at a depth of 0.0 Å for S, 0.6 Å for Al and 1.6 Å for Zn", "hse06_gap_eV": 3.41, "r2scan_rvv10_gap_without_spin_orbit_coupling_eV": 2.87, "spin_orbit_coupling_included": true, "bare_ionisation_energy_eV": 6.97, "bare_electron_affinity_eV": 3.56}, "film": {"formula": "Ca3SnO", "space_group": "Pm-3m", "lattice_lengths_A": [4.809, 4.809, 4.809], "face": "(110)", "cells_in_the_ending": 1, "outer_planes_before_relaxing": "Ca, CaSnO at 1.7 Å (the cut goes through a plane of Ca₂, and leaves it partly filled, with Ca)", "on_the_relaxed_bare_face": "each element's outermost atom lies at a depth of 0.0 Å for Ca, 1.3 Å for Sn and 1.4 Å for O", "note": "The lattice lengths are the unstrained crystal's, and the bare levels the strained film's.", "hse06_gap_eV": 0.24, "r2scan_rvv10_gap_without_spin_orbit_coupling_eV": 0.12, "spin_orbit_coupling_included": true, "bare_ionisation_energy_eV": 2.14, "bare_electron_affinity_eV": 1.9}, "fit": "2 cells of Ca₃SnO(110) on 1 of ZnAl₂S₄(110), with [1-10] along [1-10], in 70.5 Å² and 154 atoms; the film is strained by +3.8% and +3.8% in the plane and −1.4% along its normal", "values": {"valence_offset_eV": 2.7, "conduction_offset_eV": -0.47, "work_of_separation_J_per_m2": 1.43, "shortest_distance_across_A": 1.8, "interface_dipole_eV": -2.14, "alignment": "straddling (type I), with the lower conduction edge in Ca₃SnO and the higher valence edge in Ca₃SnO"}, "standard_errors": {}, "definitions": {"valence_offset_eV": "The film's valence edge less the substrate's.", "conduction_offset_eV": "The film's conduction edge less the substrate's.", "work_of_separation_J_per_m2": "The energy to part the interface into two relaxed slabs, with the film still strained.", "shortest_distance_across_A": "The shortest distance between an atom of the substrate and one of the film.", "interface_dipole_eV": "How far joining raises the film's levels against the substrate's, from where a common vacuum level puts them."}, "search": ["the learned potential PET-MAD, with D3's dispersion, relaxed 32 placings, and has a work of separation of 1.46 J/m² for this one", "ZnAl₂S₄ ends, before relaxing and in one cell of its face, in AlS₂, Zn₂Al₂S₄ at 1.9 Å (the cut goes through a plane of Al₂S₄, and leaves it partly filled, with AlS₂)", "Ca₃SnO ends, before relaxing and in one cell of its face, in Ca, CaSnO at 1.7 Å (the cut goes through a plane of Ca₂, and leaves it partly filled, with Ca)"], "other_endings": [], "bonding": "shortest distance across 1.80 Å (O–Al, the film's atom first); contacts within 1.17 times their covalent radii and 0.7 Å of both atoms' shortest: O–Al 1.4 per nm² at 1.80 Å, Sn–Zn 1.4 per nm² at 2.58 Å, Ca–S 8.5 per nm² at 2.60–2.96 Å, Ca–Zn 1.4 per nm² at 3.28 Å", "structure": {"cell_A": [[7.058, 0.0, 0.0], [0.0, 9.982, 0.0], [0.0, 0.0, 60.48]], "symbols": "S Al S Zn Zn Al Al S S S S S S Al Al S S Zn Zn Al Al S S S S S S Al Al S S Zn Zn Al Al S S S S S S Al Al S S Zn Zn Al Al S S S S S S Al Al S S Zn Zn Al Al S S S S S S Al Al S S Zn Zn Al Al S S S S S Al S Ca Ca Sn O Ca Ca Ca Sn O Ca Ca Ca Sn O Ca Ca Ca Sn O Ca Ca Ca Sn O Ca Ca Ca Sn O Ca Ca Ca Sn O Ca Ca Ca Sn O Ca Ca Ca Sn O Ca Ca Ca Sn O Ca Ca Ca Sn O Ca Ca Ca Sn O Ca Ca Ca Sn O Ca Ca Ca Sn O Ca", "substrate_atoms": 84, "positions_from_the_learned_potential_A": [[7.06, 0.9, 7.69], [7.05, 8.89, 8.48], [7.05, 6.54, 8.17], [7.06, 2.34, 9.5], [3.53, 9.71, 10.34], [5.54, 6.06, 9.98], [1.51, 6.06, 9.98], [1.7, 8.53, 9.96], [1.84, 3.85, 9.68], [5.36, 8.53, 9.96], [5.21, 3.85, 9.68], [7.06, 6.34, 11.69], [3.53, 6.12, 11.32], [3.53, 3.75, 11.3], [7.06, 8.76, 11.72], [7.06, 1.15, 11.69], [3.53, 1.41, 11.72], [3.53, 7.4, 13.3], [7.06, 4.83, 13.49], [1.75, 1.3, 13.36], [5.31, 1.3, 13.36], [5.12, 3.66, 13.32], [5.38, 8.84, 13.4], [1.93, 3.66, 13.32], [1.67, 8.83, 13.4], [3.53, 1.34, 14.99], [7.06, 1.16, 14.99], [0.0, 8.73, 15.12], [3.53, 3.74, 15.12], [3.53, 6.15, 15.25], [7.06, 6.33, 15.25], [7.06, 2.5, 16.88], [3.53, 0.0, 16.88], [5.29, 6.24, 16.88], [1.76, 6.24, 16.88], [1.63, 8.64, 16.88], [1.89, 3.84, 16.88], [5.42, 8.64, 16.88], [5.16, 3.84, 16.88], [0.0, 6.33, 18.52], [3.53, 6.15, 18.52], [3.53, 3.74, 18.65], [0.0, 8.73, 18.65], [7.06, 1.16, 18.78], [3.53, 1.34, 18.78], [3.53, 7.49, 20.41], [0.0, 4.99, 20.41], [1.76, 1.25, 20.41], [5.29, 1.25, 20.41], [5.16, 3.65, 20.41], [5.42, 8.83, 20.41], [1.89, 3.65, 20.41], [1.63, 8.83, 20.41], [3.53, 1.34, 22.05], [0.0, 1.16, 22.05], [0.0, 8.73, 22.18], [3.53, 3.74, 22.18], [3.53, 6.15, 22.31], [0.0, 6.33, 22.31], [0.0, 2.48, 23.96], [3.54, 9.88, 23.8], [5.35, 6.22, 23.95], [1.7, 6.22, 23.95], [1.64, 8.64, 23.97], [1.87, 3.82, 23.97], [5.44, 8.64, 23.93], [5.16, 3.81, 23.98], [7.06, 6.27, 25.62], [3.51, 6.12, 25.52], [3.5, 3.77, 25.71], [7.06, 8.58, 25.71], [0.04, 1.15, 25.93], [3.46, 1.36, 25.66], [3.49, 7.62, 27.17], [1.29, 7.25, 29.44], [1.92, 1.14, 27.38], [5.13, 1.22, 27.21], [5.15, 3.61, 27.6], [5.37, 8.87, 27.32], [1.83, 3.5, 27.68], [1.53, 8.78, 27.59], [3.63, 1.1, 28.99], [3.5, 3.79, 29.28], [3.43, 6.24, 29.06], [5.69, 8.9, 52.79], [3.6, 6.4, 51.43], [7.03, 6.41, 51.45], [3.85, 8.9, 51.44], [1.74, 8.9, 50.08], [5.3, 8.9, 49.64], [0.14, 6.4, 48.14], [3.58, 6.4, 48.11], [0.08, 8.9, 48.1], [5.38, 8.9, 46.47], [1.85, 8.9, 46.47], [3.62, 6.4, 44.8], [0.09, 6.4, 44.8], [3.62, 8.9, 44.8], [1.85, 8.9, 43.12], [5.38, 8.9, 43.12], [0.09, 6.4, 41.44], [3.62, 6.4, 41.44], [0.09, 8.9, 41.44], [5.38, 8.9, 39.77], [1.85, 8.9, 39.77], [3.62, 6.4, 38.09], [0.09, 6.4, 38.09], [3.62, 8.9, 38.09], [1.85, 8.9, 36.41], [5.38, 8.9, 36.42], [0.11, 6.38, 34.77], [3.63, 6.34, 34.82], [0.08, 8.9, 34.82], [5.33, 8.98, 33.25], [1.72, 8.93, 32.9], [3.58, 6.49, 31.66], [7.04, 6.45, 31.53], [3.71, 8.84, 31.69], [5.27, 8.87, 30.0], [5.69, 3.91, 52.79], [3.6, 1.41, 51.43], [7.03, 1.42, 51.45], [3.85, 3.91, 51.44], [1.74, 3.91, 50.08], [5.3, 3.91, 49.64], [0.14, 1.41, 48.14], [3.58, 1.41, 48.11], [0.08, 3.91, 48.1], [5.38, 3.91, 46.47], [1.85, 3.91, 46.47], [3.62, 1.41, 44.8], [0.09, 1.41, 44.8], [3.62, 3.91, 44.8], [1.85, 3.91, 43.12], [5.38, 3.91, 43.12], [0.09, 1.41, 41.44], [3.62, 1.41, 41.44], [0.09, 3.91, 41.44], [5.38, 3.91, 39.77], [1.85, 3.91, 39.77], [3.62, 1.41, 38.09], [0.09, 1.41, 38.09], [3.62, 3.91, 38.09], [1.85, 3.91, 36.41], [5.38, 3.91, 36.42], [0.12, 1.44, 34.76], [3.57, 1.46, 34.82], [0.07, 3.92, 34.71], [5.39, 3.81, 32.95], [1.74, 3.83, 32.87], [3.5, 1.32, 31.57], [7.06, 1.4, 31.45], [3.51, 3.75, 31.08], [6.98, 3.99, 29.52]], "relaxed_positions_A": [[7.06, 0.9, 7.69], [7.05, 8.89, 8.48], [7.05, 6.54, 8.17], [7.06, 2.34, 9.5], [3.53, 9.71, 10.34], [5.54, 6.06, 9.98], [1.51, 6.06, 9.98], [1.7, 8.53, 9.96], [1.84, 3.85, 9.68], [5.36, 8.53, 9.96], [5.21, 3.85, 9.68], [7.06, 6.34, 11.69], [3.53, 6.12, 11.32], [3.53, 3.75, 11.3], [7.06, 8.76, 11.72], [7.06, 1.15, 11.69], [3.53, 1.41, 11.72], [3.53, 7.4, 13.3], [7.06, 4.83, 13.49], [1.75, 1.3, 13.36], [5.31, 1.3, 13.36], [5.12, 3.66, 13.32], [5.38, 8.84, 13.4], [1.93, 3.66, 13.32], [1.67, 8.83, 13.4], [3.53, 1.34, 14.99], [7.06, 1.16, 14.99], [0.0, 8.73, 15.12], [3.53, 3.74, 15.12], [3.53, 6.15, 15.25], [7.06, 6.33, 15.25], [7.06, 2.5, 16.88], [3.53, 0.0, 16.88], [5.29, 6.24, 16.88], [1.76, 6.24, 16.88], [1.63, 8.64, 16.88], [1.89, 3.84, 16.88], [5.42, 8.64, 16.88], [5.16, 3.84, 16.88], [0.0, 6.33, 18.52], [3.53, 6.15, 18.52], [3.53, 3.74, 18.65], [0.0, 8.73, 18.65], [7.06, 1.16, 18.78], [3.53, 1.34, 18.78], [3.53, 7.49, 20.41], [0.0, 4.99, 20.41], [1.76, 1.25, 20.41], [5.29, 1.25, 20.41], [5.16, 3.65, 20.41], [5.42, 8.83, 20.41], [1.89, 3.65, 20.41], [1.63, 8.83, 20.41], [3.53, 1.34, 22.05], [0.0, 1.16, 22.05], [0.0, 8.73, 22.18], [3.53, 3.74, 22.18], [3.53, 6.15, 22.31], [0.0, 6.33, 22.31], [-0.0, 2.49, 23.97], [3.54, 9.91, 23.83], [5.35, 6.22, 23.97], [1.7, 6.23, 23.97], [1.63, 8.65, 23.96], [1.88, 3.82, 23.97], [5.44, 8.65, 23.93], [5.15, 3.81, 23.99], [7.05, 6.28, 25.62], [3.51, 6.12, 25.52], [3.5, 3.77, 25.75], [7.06, 8.6, 25.73], [0.03, 1.15, 25.93], [3.46, 1.37, 25.69], [3.5, 7.62, 27.2], [1.29, 7.23, 29.45], [1.9, 1.16, 27.41], [5.14, 1.24, 27.24], [5.16, 3.61, 27.6], [5.37, 8.88, 27.33], [1.83, 3.51, 27.68], [1.55, 8.79, 27.59], [3.62, 1.13, 29.0], [3.51, 3.76, 29.29], [3.43, 6.22, 29.06], [5.71, 8.89, 52.8], [3.61, 6.4, 51.44], [7.05, 6.4, 51.46], [3.86, 8.89, 51.45], [1.75, 8.89, 50.1], [5.31, 8.89, 49.66], [0.15, 6.4, 48.15], [3.59, 6.39, 48.12], [0.1, 8.89, 48.11], [5.4, 8.89, 46.48], [1.87, 8.89, 46.48], [3.63, 6.39, 44.81], [0.11, 6.39, 44.81], [3.63, 8.89, 44.81], [1.87, 8.89, 43.13], [5.39, 8.89, 43.13], [0.1, 6.39, 41.46], [3.63, 6.39, 41.46], [0.1, 8.89, 41.46], [5.4, 8.89, 39.78], [1.87, 8.89, 39.78], [3.63, 6.39, 38.1], [0.11, 6.39, 38.1], [3.63, 8.89, 38.1], [1.87, 8.89, 36.43], [5.39, 8.89, 36.43], [0.11, 6.37, 34.77], [3.63, 6.33, 34.8], [0.09, 8.89, 34.8], [5.33, 8.97, 33.25], [1.73, 8.91, 32.94], [3.6, 6.5, 31.66], [7.01, 6.48, 31.53], [3.72, 8.85, 31.7], [5.31, 8.9, 30.01], [5.71, 3.9, 52.8], [3.61, 1.4, 51.44], [7.05, 1.41, 51.46], [3.86, 3.9, 51.45], [1.75, 3.9, 50.1], [5.31, 3.9, 49.66], [0.15, 1.4, 48.15], [3.59, 1.4, 48.12], [0.1, 3.9, 48.11], [5.4, 3.9, 46.48], [1.87, 3.9, 46.48], [3.63, 1.4, 44.81], [0.11, 1.4, 44.81], [3.63, 3.9, 44.81], [1.87, 3.9, 43.13], [5.39, 3.9, 43.13], [0.1, 1.4, 41.46], [3.63, 1.4, 41.46], [0.1, 3.9, 41.46], [5.4, 3.9, 39.78], [1.87, 3.9, 39.78], [3.63, 1.4, 38.1], [0.11, 1.4, 38.1], [3.63, 3.9, 38.1], [1.87, 3.9, 36.43], [5.39, 3.9, 36.43], [0.12, 1.43, 34.76], [3.59, 1.45, 34.8], [0.08, 3.91, 34.69], [5.37, 3.8, 32.95], [1.75, 3.85, 32.9], [3.47, 1.3, 31.59], [7.05, 1.38, 31.44], [3.51, 3.75, 31.09], [6.99, 3.96, 29.55]], "largest_force_eV_per_A": 0.035}, "notes_on_the_results": {"warnings": ["ZnAl₂S₄'s bare levels, and so the dipole, are those of its partly filled plane, and may be far from a real surface's. So may the line-up, where the crystals hardly bond.", "Ca₃SnO's bare levels, and so the dipole, are those of its partly filled plane, and may be far from a real surface's. So may the line-up, where the crystals hardly bond.", "r²SCAN all but closes Ca₃SnO's gap, so its edges are less sure.", "The joined cell has rearranged, moving an atom of Zn in ZnAl₂S₄ by 3.3 Å and an atom of Ca in Ca₃SnO by 1.6 Å, and another search could end elsewhere.", "The crystals have begun to react or mix, and the values include that. These atoms have lost at least half of their shortest bonds to their own crystal, and are bonded to the other: 1 Ca of Ca₃SnO (from O to S).", "Alone, the slab of ZnAl₂S₄ has rearranged, moving an atom of Zn by 1.4 Å. Its bare levels are that slab's, and the work is measured against it."]}, "run_times": ["structure search with the learned potential PET-MAD and D3 (154 atoms): 458 s on 16 vCPUs (AMD EPYC).", "r²SCAN+rVV10 potentials and edges of a bulk crystal in our DFT code, 2 runs (5 to 14 atoms): 4 to 11 s each on 16 vCPUs (AMD EPYC, Intel Xeon).", "HSE06 band edges of a bulk crystal in our DFT code, 2 runs (5 to 14 atoms): 8 to 12 s each on 16 vCPUs (AMD EPYC).", "r²SCAN+rVV10 relaxation of a slab in our DFT code, 3 runs (70 to 154 atoms): 69 to 343 s each on 16 vCPUs (Intel Xeon).", "r²SCAN+rVV10 single point of a slab in our DFT code, 3 runs (70 to 154 atoms): 48 to 173 s each on 16 vCPUs (Intel Xeon)."]}